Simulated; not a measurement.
{"title": "H dissolved in NiSi, between its sites and at its vacancies", "series": ["H in silicides, at vacancies", "H in silicides, between the sites", "Light impurities in NiSi, at Ni vacancies", "Light impurities in NiSi, at Si vacancies", "Light impurities in NiSi, between the sites"], "method": "Plane-wave PAW DFT in VASP 6.6.1, in a neutral periodic cell of the ideal crystal, of fixed size, with no spin–orbit coupling. The supercells have no spin, though PBEsol tested the guest's main structures for a moment. The learned potentials PET-MAD-S 1.6 and PET-OMat-S 1.0 proposed structures and shaped the optimiser's steps, and give none of the values. r²SCAN relaxed them with quicker settings: a coarse 2×2×2 k-mesh, a smearing of 0.2 eV, a cutoff of 400 eV, and softer PAW datasets, some with fewer semicore shells. Those also gave the guest's force constants, by central differences with the host held still. Its final energies are single points at 500 eV, with the recommended or harder datasets, on a 5×5×5 mesh in the coarse mesh's density (Harris's energy), extrapolated from a smearing of 0.1 eV to none. For those each structure was given any symmetry that it had within 0.1 Å, and stretched to those datasets' lattice, which was relaxed at 800 eV. r²SCAN+rVV10, PBEsol and RPBE gave single points at those structures on the coarse mesh, stretched to each one's own lattice (for r²SCAN+rVV10 only to first order, by the pressure), and take r²SCAN's correction for the mesh and its force constants. Each relaxed its own gases and elements.", "search": "Each potential relaxed the guest from starts all over the crystal and within 2.8 Å of each vacancy, and shook the lowest forms. Forms with a neighbour of another element in the vacancy, and the guest at that neighbour's site, were also sought. r²SCAN screened the unlike low ones by single points, and relaxed the likeliest. A lower form can be missed, and the guest meets no other defect or guest. Twenty random cases were searched again, harder and from another seed but with the same potentials. They gave no lower interstitial, and one trap that was 0.04 eV lower. ", "definitions": "A solution energy is that of putting one guest atom in the crystal, in the lowest form found, and is positive where that costs energy. It's static unless it has the zero-point energies, of the guest and the gas alone. At a vacancy the guest may take the empty site or lie beside it, and the removed atom joins its own pure element (face-centred cubic Ni; diamond-cubic Si), so those energies are lower in a crystal that is poor in that element, and the sites are not for one equilibrium. A binding energy is that gained when an interstitial guest meets a vacancy that is already there. A solubility is the guests per host atom in equilibrium with 1 bar of each named gas, for an ideal gas and guests that don't meet. Above about −2 it only says how far the guest's activity must fall for the solution to be dilute, and any compound that the guest forms with the host would cap it. Values at a temperature count the guest's own harmonic vibrations and its equivalent places, but not the host's vibrations, expansion, melting or changes of phase, which can be worth a decade or two. A relaxation volume is the defect's swelling of the crystal at a fixed shape: the rise in the cell's pressure times its volume, over the bulk modulus for an even scaling of the perfect crystal. A free crystal's can differ much where the crystal is anisotropic or its atoms shift under pressure, and a small one even in sign. The strain energy is roughly what the even swelling would release, and hasn't been taken off.", "known_errors": "We found no sound measurement for this sort of guest and host, so these values are unchecked. In tests, a still finer mesh moved solution and binding energies by up to 0.07 eV (6%) in eight cases, harder datasets at 600 eV by up to 0.04 eV (1%) in six, and a self-consistent density moved five solution energies by up to 0.03 eV (1%). Seventeen metals' vacancies were within 3% of a second program's. The fine mesh's own correction can be 0.6 eV (20 to 60%), so the other methods, which borrow it, aren't wholly independent. The cell's size wasn't tested. Relaxation volumes come from the coarse mesh, and were up to 12% off for five interstitials, and probably about 20% for copper's vacancy, though one doubtful test gave 50%.", "host": {"name": "NiSi", "structure": "MnP type", "space_group": "Pnma (62)", "r²SCAN lattice constants, Å": [5.109, 3.343, 5.572], "r²SCAN bulk modulus, under a uniform stretch with no relaxation, GPa": 191, "supercell": "96 sites, about 11 Å or more from their images", "formation energy, eV per atom": {"r²SCAN": -0.48, "r²SCAN+rVV10": -0.49, "PBEsol": -0.59, "RPBE": -0.47}, "r²SCAN mean Bader charges, e": {"Ni": -0.55, "Si": 0.55}}, "forms": {"as an interstitial": {"solution energy, eV": {"from H₂ gas": {"static": {"r²SCAN": 1.03, "r²SCAN+rVV10": 1.0, "PBEsol": 0.79, "RPBE": 1.1}, "with zero-point energies": {"r²SCAN": 1.05, "r²SCAN+rVV10": 1.02, "PBEsol": 0.82, "RPBE": 1.13}}}, "agreement": "r²SCAN, r²SCAN+rVV10, PBEsol and RPBE put the static solution energy from H₂ gas from 0.79 to 1.10 eV, a spread of 30% of r²SCAN's value.", "log₁₀ of the solubility in this form": {"under H₂": {"100 °C": {"r²SCAN": -17.3, "r²SCAN+rVV10": -16.8, "PBEsol": -14.2, "RPBE": -18.3}, "400 °C": {"r²SCAN": -11.2, "r²SCAN+rVV10": -11.0, "PBEsol": -9.5, "RPBE": -11.8}, "800 °C": {"r²SCAN": -8.3, "r²SCAN+rVV10": -8.2, "PBEsol": -7.3, "RPBE": -8.7}}}, "r²SCAN's lowest form": {"form": "The guest lies 1.67 Å from the nearest site, which is one of Ni.", "guest's nearest atoms' distances, Å": {"Ni": [1.68, 1.74, 1.74], "Si": [1.89, 1.99]}, "guest's Bader charge, e": -0.29, "guest's Bader volume, Å³": 3.2, "quanta of the guest's vibrations, meV": [90, 106, 122], "relaxation volume, Å³": 3.0, "strain energy of the fixed cell, eV": 0.0, "atoms around the guest (x y z from it, Å)": "Ni -0.08 0.00 1.67; Ni -0.13 1.68 -0.45; Ni -0.13 -1.68 -0.45; Si -1.88 0.00 0.19; Si 0.86 0.00 -1.79; Si 1.57 1.70 1.09; Si 1.57 -1.70 1.09; Ni 2.42 1.67 -1.12; Ni 2.42 -1.67 -1.12; Si -1.01 1.66 -2.65; Si -1.01 -1.66 -2.65; Ni -2.68 1.67 -1.12; Ni -2.68 -1.67 -1.12; Si 3.36 0.00 0.15; Ni 2.49 0.00 2.34"}, "other low forms": [{"static energy over that form, eV": {"r²SCAN": 0.25, "r²SCAN+rVV10": 0.26, "PBEsol": 0.26, "RPBE": 0.22}, "in r²SCAN": {"form": "The guest lies 1.58 Å from the nearest site, which is one of Ni.", "guest's nearest atoms' distances, Å": {"Ni": [1.59, 1.6], "Si": [1.81, 1.83]}, "guest's Bader charge, e": -0.44, "guest's Bader volume, Å³": 3.6, "quanta of the guest's vibrations, meV": [118, 144, 165], "relaxation volume, Å³": 3.6, "strain energy of the fixed cell, eV": 0.01, "atoms around the guest (x y z from it, Å)": "Ni 1.39 0.77 -0.06; Ni -1.19 0.78 -0.74; Si 0.49 -1.00 -1.43; Si -0.27 0.81 1.62; Si -2.15 -0.91 0.54; Ni 1.32 -0.91 2.06; Si 0.45 2.46 -1.34; Ni -1.16 -2.57 -0.74; Ni 1.40 -2.58 -0.07; Si -0.28 -2.58 1.45; Ni -1.24 -0.92 2.73; Si 3.00 -0.91 0.53; Ni -1.24 -0.90 -2.86; Si -2.11 2.45 0.54; Si 2.27 0.78 -2.27; Ni 1.32 2.46 2.05"}}]}, "at the Ni vacancy": {"lone vacancy's formation energy, eV": {"r²SCAN": 2.09, "r²SCAN+rVV10": 2.12, "PBEsol": 2.08, "RPBE": 1.93}, "solution energy, with the making of the vacancy, eV": {"from H₂ gas": {"static": {"r²SCAN": 2.76, "r²SCAN+rVV10": 2.76, "PBEsol": 2.58, "RPBE": 2.71}, "with zero-point energies": {"r²SCAN": 2.81, "r²SCAN+rVV10": 2.81, "PBEsol": 2.63, "RPBE": 2.76}}}, "binding energy, eV": {"static": {"r²SCAN": 0.35, "r²SCAN+rVV10": 0.35, "PBEsol": 0.3, "RPBE": 0.32}, "with zero-point energies": {"r²SCAN": 0.33, "r²SCAN+rVV10": 0.33, "PBEsol": 0.28, "RPBE": 0.3}}, "agreement": "r²SCAN, r²SCAN+rVV10, PBEsol and RPBE put the static binding energy from 0.30 to 0.35 eV, a spread of 14% of r²SCAN's value.", "log₁₀ of the vacancies per host atom that would trap half of the guests": {"100 °C": {"r²SCAN": -5.1, "r²SCAN+rVV10": -5.1, "PBEsol": -4.4, "RPBE": -4.8}, "400 °C": {"r²SCAN": -3.1, "r²SCAN+rVV10": -3.1, "PBEsol": -2.7, "RPBE": -2.9}, "800 °C": {"r²SCAN": -2.2, "r²SCAN+rVV10": -2.2, "PBEsol": -1.9, "RPBE": -2.0}}, "in r²SCAN": {"form": "The guest lies 1.17 Å from the nearest site, which is one of Ni. Site with no atom of its own within 0.7 Å: Ni (1.2 Å from the guest).", "guest's nearest atoms' distances, Å": {"Ni": [1.55], "Si": [1.74]}, "guest's Bader charge, e": -0.4, "guest's Bader volume, Å³": 4.7, "quanta of the guest's vibrations, meV": [60, 103, 196], "relaxation volume, Å³": -1.4, "strain energy of the fixed cell, eV": 0.0, "atoms around the guest (x y z from it, Å)": "Ni -0.03 1.06 1.14; Si 1.54 -0.66 0.46; Si -1.70 1.05 -0.43; Si 0.87 0.96 -2.25; Ni 0.00 -2.38 1.16; Si -0.95 -0.66 2.41; Ni -0.08 2.66 -1.00; Si -1.65 -2.30 -0.42; Ni 2.49 -0.63 -1.65; Ni -2.66 -0.63 -1.64; Si 1.60 2.71 0.54; Si 0.87 -2.19 -2.19; Si -0.93 -0.62 -3.05; Ni 2.52 1.00 1.80; Ni -2.54 1.03 1.80"}}, "at the Si vacancy": {"lone vacancy's formation energy, eV": {"r²SCAN": 1.69, "r²SCAN+rVV10": 1.82, "PBEsol": 2.12, "RPBE": 1.55}, "solution energy, with the making of the vacancy, eV": {"from H₂ gas": {"static": {"r²SCAN": 1.43, "r²SCAN+rVV10": 1.51, "PBEsol": 1.72, "RPBE": 1.53}, "with zero-point energies": {"r²SCAN": 1.46, "r²SCAN+rVV10": 1.53, "PBEsol": 1.75, "RPBE": 1.57}}}, "binding energy, eV": {"static": {"r²SCAN": 1.28, "r²SCAN+rVV10": 1.31, "PBEsol": 1.19, "RPBE": 1.12}, "with zero-point energies": {"r²SCAN": 1.28, "r²SCAN+rVV10": 1.31, "PBEsol": 1.19, "RPBE": 1.11}}, "agreement": "r²SCAN, r²SCAN+rVV10, PBEsol and RPBE put the static binding energy from 1.12 to 1.31 eV, a spread of 15% of r²SCAN's value.", "log₁₀ of the vacancies per host atom that would trap half of the guests": {"100 °C": {"r²SCAN": -17.6, "r²SCAN+rVV10": -17.9, "PBEsol": -16.3, "RPBE": -15.3}, "400 °C": {"r²SCAN": -9.9, "r²SCAN+rVV10": -10.1, "PBEsol": -9.2, "RPBE": -8.6}, "800 °C": {"r²SCAN": -6.3, "r²SCAN+rVV10": -6.4, "PBEsol": -5.9, "RPBE": -5.5}}, "in r²SCAN": {"form": "The guest lies 1.06 Å from the nearest site, which is one of Si. Site with no atom of its own within 0.7 Å: Si (1.1 Å from the guest).", "guest's nearest atoms' distances, Å": {"Ni": [1.64, 1.8, 1.8]}, "guest's Bader charge, e": -0.23, "guest's Bader volume, Å³": 4.6, "quanta of the guest's vibrations, meV": [87, 88, 154], "relaxation volume, Å³": -4.0, "strain energy of the fixed cell, eV": 0.01, "atoms around the guest (x y z from it, Å)": "Ni -0.62 0.00 1.52; Ni -0.54 -1.61 -0.59; Ni -0.54 1.61 -0.59; Si -1.50 0.00 -1.90; Si -2.22 -1.67 0.93; Si -2.22 1.67 0.93; Ni 2.07 -1.71 -1.31; Ni 2.07 1.71 -1.31; Ni 1.96 0.00 2.25; Si 0.37 -1.65 2.76; Si 0.37 1.65 2.76; Si 0.36 -1.66 -2.76; Si 0.36 1.66 -2.76; Si 2.81 -1.62 0.89; Si 2.81 1.62 0.89; Si 1.05 -3.28 -0.01; Si 1.05 3.28 -0.01"}}}, "run_times": ["a perfect crystal, relaxed in r²SCAN in VASP, 4 runs (1 to 8 atoms): 64 to 976 s each on 32 vCPUs (AMD EPYC, Intel Xeon).", "a perfect crystal, relaxed in PBEsol in VASP, 3 runs (1 to 8 atoms): 35 to 882 s each on 32 vCPUs (AMD EPYC, Intel Xeon).", "a perfect crystal, relaxed in RPBE in VASP, 3 runs (1 to 8 atoms): 33 to 1,000 s each on 32 vCPUs (AMD EPYC, Intel Xeon).", "a perfect crystal, relaxed in r²SCAN+rVV10 in VASP, 3 runs (1 to 8 atoms): 77 to 1,468 s each on 32 vCPUs (AMD EPYC, Intel Xeon).", "a reference gas, relaxed in r²SCAN in VASP, with its vibrations (2 atoms): 197 s on 16 vCPUs (AMD EPYC).", "a reference gas, relaxed in PBEsol in VASP, with its vibrations (2 atoms): 195 s on 16 vCPUs (AMD EPYC).", "a reference gas, relaxed in RPBE in VASP, with its vibrations (2 atoms): 90 s on 16 vCPUs (AMD EPYC).", "a reference gas, relaxed in r²SCAN+rVV10 in VASP, with its vibrations (2 atoms): 550 s on 16 vCPUs (AMD EPYC).", "single points in r²SCAN and r²SCAN+rVV10 in VASP, with Bader charges by critic2, and r²SCAN's levels on the fine mesh, 11 runs (95 to 97 atoms): 2,125 to 8,406 s each on 32 vCPUs (AMD EPYC, Intel Xeon).", "a PBEsol single point in VASP, on the coarse mesh, 11 runs (95 to 97 atoms): 383 to 553 s each on 16 vCPUs (AMD EPYC, Intel Xeon).", "a RPBE single point in VASP, on the coarse mesh, 11 runs (95 to 97 atoms): 487 to 911 s each on 16 vCPUs (AMD EPYC, Intel Xeon).", "a search for forms and paths with the learned potential PET-MAD-S 1.6, which only proposes structures (97 atoms): 1,445 s on 8 vCPUs (AMD EPYC).", "a search for forms and paths with the learned potential PET-OMat-S 1.0, which only proposes structures (97 atoms): 624 s on 8 vCPUs (AMD EPYC).", "the choice of the next runs, with any further paths from the learned potential PET-MAD-S 1.6, 5 runs: 2 to 3 s each on 4 vCPUs (AMD EPYC, Intel Xeon).", "a r²SCAN single point in VASP, to screen a proposed structure, 38 runs (95 to 97 atoms): 398 to 1,086 s each on 16 vCPUs (AMD EPYC, Intel Xeon).", "a r²SCAN relaxation in VASP, with the guest's force constants, 8 runs (96 to 97 atoms): 1,234 to 3,743 s each on 32 vCPUs (AMD EPYC, Intel Xeon).", "a r²SCAN search for a saddle in VASP, with the guest's force constants and a descent to its ends, 5 runs (97 atoms): 2,071 to 3,380 s each on 32 vCPUs (AMD EPYC, Intel Xeon).", "PBEsol single points in VASP, with and without spin, 4 runs (96 to 97 atoms): 1,334 to 1,678 s each on 16 vCPUs (AMD EPYC).", "a search for single sites' forms with the learned potential PET-MAD-S 1.6, which only proposes structures, 2 runs (95 atoms): 472 to 602 s each on 4 vCPUs (AMD EPYC).", "a search for single sites' forms with the learned potential PET-OMat-S 1.0, which only proposes structures, 2 runs (95 atoms): 325 to 388 s each on 4 vCPUs (AMD EPYC).", "a r²SCAN relaxation in VASP, 2 runs (95 atoms): 648 to 865 s each on 32 vCPUs (AMD EPYC).", "a search for the guest's forms at a vacancy with the learned potential PET-MAD-S 1.6, which only proposes structures, 4 runs (96 atoms): 202 to 565 s each on 8 vCPUs (AMD EPYC).", "a search for the guest's forms at a vacancy with the learned potential PET-OMat-S 1.0, which only proposes structures, 2 runs (96 atoms): 130 to 155 s each on 8 vCPUs (AMD EPYC)."]}